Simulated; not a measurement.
{"series": "Adsorption of the hydrides of group 15 on amorphous HfO₂ with 6.7 OH per nm²", "what_changes": "the element", "about": "These values are gathered from the members' own records, and the series may have further members that aren't given here. A pair of members is compared in the methods that have both. The methods disagree on it if two put it in opposite orders, each by more than any stated margin, and it's otherwise too close to tell if one is within that margin. Signs are counted likewise. A percentage is null where the mean size is within the margin. Agreement between methods doesn't show that they're right.", "quantities": [{"quantity": "adsorption energy, in eV", "methods_and_checks": ["Plane-wave PAW DFT, with one adsorbate in a periodic slab's cell. A learned potential proposed the poses, r²SCAN+rVV10 relaxed the best, and the other functionals took its lowest structure, which they relaxed again on metals and left as it was elsewhere, so another form may be lower in them. Each value is for the lowest structure found in which the adsorbate stays whole, counted from the clean slab and the free adsorbate, and is negative for binding. A member that reacted in every start, or in effect in its lowest structure, is missing. Reactions weren't searched for and no barrier was calculated, so a member with no remark on a lower product may be only metastable too. Members can also differ in their cell, as each one's coverage shows, and unlike surfaces in their slab's thickness and in how fully they're ended."], "members": [{"member": "NH3", "note": "0.8 per nm²; N bonded to the surface's Hf at 2.42 Å, reaching below the outermost atoms; its class is unchecked against measurements", "r²SCAN+rVV10": -1.06, "rev-vdW-DF2": -0.93, "RPBE-D3": -0.9, "HSE06-D3": -1.03, "ωB97M-V": -1.07}, {"member": "PH3", "note": "0.8 per nm²; P bonded to the surface's Hf at 2.98 Å, reaching below the outermost atoms; its class is unchecked against measurements", "r²SCAN+rVV10": -0.59, "rev-vdW-DF2": -0.5, "RPBE-D3": -0.53, "HSE06-D3": -0.7, "ωB97M-V": -0.61}, {"member": "AsH3", "note": "0.8 per nm²; As bonded to the surface's Hf at 3.15 Å, reaching below the outermost atoms; its class is unchecked against measurements", "r²SCAN+rVV10": -0.53, "rev-vdW-DF2": -0.43, "RPBE-D3": -0.52, "HSE06-D3": -0.68, "ωB97M-V": -0.59}], "agreement": {"margin": 0.05, "all methods": {"on_each_member's_sign": {"agree": 3, "disagree": 0}, "on_each_pair's_order": {"agree": 2, "disagree": 0, "too_close_to_tell": 1}}, "rev-vdW-DF2 against r²SCAN+rVV10": {"on_each_member's_sign": {"agree": 3, "disagree": 0}, "on_each_pair's_order": {"agree": 3, "disagree": 0}, "mean_difference": 0.107, "mean_absolute_difference_as_percent_of_the_mean_size": 14.7, "mean_absolute_difference_in_changes_between_members_as_percent_of_their_mean_size": 7.5}, "RPBE-D3 against r²SCAN+rVV10": {"on_each_member's_sign": {"agree": 3, "disagree": 0}, "on_each_pair's_order": {"agree": 2, "disagree": 0, "too_close_to_tell": 1}, "mean_difference": 0.0767, "mean_absolute_difference_as_percent_of_the_mean_size": 10.6, "mean_absolute_difference_in_changes_between_members_as_percent_of_their_mean_size": 28.3}, "HSE06-D3 against r²SCAN+rVV10": {"on_each_member's_sign": {"agree": 3, "disagree": 0}, "on_each_pair's_order": {"agree": 2, "disagree": 0, "too_close_to_tell": 1}, "mean_difference": -0.0767, "mean_absolute_difference_as_percent_of_the_mean_size": 13.3, "mean_absolute_difference_in_changes_between_members_as_percent_of_their_mean_size": 34.0}, "ωB97M-V against r²SCAN+rVV10": {"on_each_member's_sign": {"agree": 3, "disagree": 0}, "on_each_pair's_order": {"agree": 2, "disagree": 0, "too_close_to_tell": 1}, "mean_difference": -0.03, "mean_absolute_difference_as_percent_of_the_mean_size": 4.1, "mean_absolute_difference_in_changes_between_members_as_percent_of_their_mean_size": 9.4}}}]}